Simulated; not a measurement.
{"series": "Wet etching by HF₂⁻, with 3 further water molecules: Si–SiH₃, with OH or SiH₃ on the centre", "what_changes": "the number of SiH₃ groups on the centre", "about": "These values are gathered from the members' own records, and the series may have further members that aren't given here. A pair of members is compared in the methods that have both. The methods disagree on it if two put it in opposite orders, each by more than any stated margin, and it's otherwise too close to tell if one is within that margin. Signs are counted likewise. A percentage is null where the mean size is within the margin. Agreement between methods doesn't show that they're right.", "quantities": [{"quantity": "the free-energy barrier at 25 °C, in kJ/mol, as the largest rise from the separate reactants, their complex or an intermediate", "methods_and_checks": ["Each cluster is a free molecule, whose name gives the bond that breaks after a dash, or as atoms 1 and 2 of its SMILES, and one step's rate isn't a film's etch rate. The functionals' values are def2-TZVPD single points by PySCF 2.15.1, in SMD water unless another continuum is named, on B3LYP-D4's structures, which a learned potential proposed, and with B3LYP-D4's vibrations. Any CCSD(T) is Psi4 1.11's DLPNO, with MP2's correction to the basis limit and ωB97M-V's solvation. The separate reactants are the cluster alone, and the etchant with its waters, each at 1 mol/L but for water, which is pure. Every method's barrier is along the path whose top is the lowest found by ωB97M-V, though it may start from a minimum beside that path, and every method's highest free energy is on that same path, which needn't be the lowest by the other methods. These calculations missed their check against measurements. ωB97M-V's barriers are 13 kJ/mol (17%) off on average for molecules in water, and order 49 of 53 clearly different pairs rightly, but its differences are about as far off as the measured ones are large. Against films' etch rates it's 27 kJ/mol (30%) off for Si, Ge and their compounds, and 44 (54%) too low for metals' oxides. It orders only 24 of 35 clear pairs of films rightly, and wrongly makes nitride faster than silica in dilute HF, and Ge slower than Si in H₂O₂."], "members": [{"member": "Si(OH)₃–SiH₃", "note": "Associative.", "ωB97M-V": 56.5, "PBE0-D3(BJ)": 57.8, "r²SCAN-D4": 54.4, "LC-ωPBE-D3(BJ)": 79.4, "CCSD(T)": 67.9, "ωB97M-V in C-PCM": 53.1}, {"member": "Si(SiH₃)(OH)₂–SiH₃", "note": "Associative.", "ωB97M-V": 56.5, "PBE0-D3(BJ)": 58.7, "r²SCAN-D4": 50.3, "LC-ωPBE-D3(BJ)": 80.8, "CCSD(T)": 69.4, "ωB97M-V in C-PCM": 48.9}, {"member": "Si(SiH₃)₂(OH)–SiH₃", "note": "Associative. Its record lists a doubt.", "ωB97M-V": 84.1, "PBE0-D3(BJ)": 88.1, "r²SCAN-D4": 81.4, "LC-ωPBE-D3(BJ)": 107.4, "CCSD(T)": 97.8, "ωB97M-V in C-PCM": 77.3}, {"member": "Si(SiH₃)₃–SiH₃", "note": "Associative.", "ωB97M-V": 139.7, "PBE0-D3(BJ)": 151.3, "r²SCAN-D4": 143.1, "LC-ωPBE-D3(BJ)": 161.3, "ωB97M-V in C-PCM": 141.4}], "agreement": {"margin": 4.0, "all methods": {"on_each_member's_sign": {"agree": 4, "disagree": 0}, "on_each_pair's_order": {"agree": 5, "disagree": 0, "too_close_to_tell": 1}}, "PBE0-D3(BJ) against ωB97M-V": {"on_each_member's_sign": {"agree": 4, "disagree": 0}, "on_each_pair's_order": {"agree": 5, "disagree": 0, "too_close_to_tell": 1}, "mean_difference": 4.78, "mean_absolute_difference_as_percent_of_the_mean_size": 5.7, "mean_absolute_difference_in_changes_between_members_as_percent_of_their_mean_size": 11.8}, "r²SCAN-D4 against ωB97M-V": {"on_each_member's_sign": {"agree": 4, "disagree": 0}, "on_each_pair's_order": {"agree": 5, "disagree": 0, "too_close_to_tell": 1}, "mean_difference": -1.9, "mean_absolute_difference_as_percent_of_the_mean_size": 4.3, "mean_absolute_difference_in_changes_between_members_as_percent_of_their_mean_size": 10.6}, "LC-ωPBE-D3(BJ) against ωB97M-V": {"on_each_member's_sign": {"agree": 4, "disagree": 0}, "on_each_pair's_order": {"agree": 5, "disagree": 0, "too_close_to_tell": 1}, "mean_difference": 23.0, "mean_absolute_difference_as_percent_of_the_mean_size": 27.3, "mean_absolute_difference_in_changes_between_members_as_percent_of_their_mean_size": 3.1}, "ωB97M-V in C-PCM against ωB97M-V": {"on_each_member's_sign": {"agree": 4, "disagree": 0}, "on_each_pair's_order": {"agree": 5, "disagree": 0, "too_close_to_tell": 1}, "mean_difference": -4.02, "mean_absolute_difference_as_percent_of_the_mean_size": 5.8, "mean_absolute_difference_in_changes_between_members_as_percent_of_their_mean_size": 11.3}, "CCSD(T) against ωB97M-V": {"on_each_member's_sign": {"agree": 3, "disagree": 0}, "on_each_pair's_order": {"agree": 2, "disagree": 0, "too_close_to_tell": 1}, "mean_difference": 12.7, "mean_absolute_difference_as_percent_of_the_mean_size": 19.3, "mean_absolute_difference_in_changes_between_members_as_percent_of_their_mean_size": 8.3}}}, {"quantity": "the path's highest free energy above the separate reactants at 25 °C, in kJ/mol", "methods_and_checks": ["Each cluster is a free molecule, whose name gives the bond that breaks after a dash, or as atoms 1 and 2 of its SMILES, and one step's rate isn't a film's etch rate. The functionals' values are def2-TZVPD single points by PySCF 2.15.1, in SMD water unless another continuum is named, on B3LYP-D4's structures, which a learned potential proposed, and with B3LYP-D4's vibrations. Any CCSD(T) is Psi4 1.11's DLPNO, with MP2's correction to the basis limit and ωB97M-V's solvation. The separate reactants are the cluster alone, and the etchant with its waters, each at 1 mol/L but for water, which is pure. Every method's barrier is along the path whose top is the lowest found by ωB97M-V, though it may start from a minimum beside that path, and every method's highest free energy is on that same path, which needn't be the lowest by the other methods. These calculations missed their check against measurements. ωB97M-V's barriers are 13 kJ/mol (17%) off on average for molecules in water, and order 49 of 53 clearly different pairs rightly, but its differences are about as far off as the measured ones are large. Against films' etch rates it's 27 kJ/mol (30%) off for Si, Ge and their compounds, and 44 (54%) too low for metals' oxides. It orders only 24 of 35 clear pairs of films rightly, and wrongly makes nitride faster than silica in dilute HF, and Ge slower than Si in H₂O₂."], "members": [{"member": "Si(OH)₃–SiH₃", "ωB97M-V": 56.5, "PBE0-D3(BJ)": 57.8, "r²SCAN-D4": 54.4, "LC-ωPBE-D3(BJ)": 79.4, "CCSD(T)": 67.9, "ωB97M-V in C-PCM": 53.1}, {"member": "Si(SiH₃)(OH)₂–SiH₃", "ωB97M-V": 56.5, "PBE0-D3(BJ)": 58.7, "r²SCAN-D4": 50.3, "LC-ωPBE-D3(BJ)": 80.8, "CCSD(T)": 69.4, "ωB97M-V in C-PCM": 48.9}, {"member": "Si(SiH₃)₂(OH)–SiH₃", "ωB97M-V": 84.1, "PBE0-D3(BJ)": 88.1, "r²SCAN-D4": 81.4, "LC-ωPBE-D3(BJ)": 107.4, "CCSD(T)": 97.8, "ωB97M-V in C-PCM": 77.3}, {"member": "Si(SiH₃)₃–SiH₃", "ωB97M-V": 139.7, "PBE0-D3(BJ)": 151.3, "r²SCAN-D4": 143.1, "LC-ωPBE-D3(BJ)": 161.3, "ωB97M-V in C-PCM": 141.4}], "agreement": {"margin": 4.0, "all methods": {"on_each_member's_sign": {"agree": 4, "disagree": 0}, "on_each_pair's_order": {"agree": 5, "disagree": 0, "too_close_to_tell": 1}}, "PBE0-D3(BJ) against ωB97M-V": {"on_each_member's_sign": {"agree": 4, "disagree": 0}, "on_each_pair's_order": {"agree": 5, "disagree": 0, "too_close_to_tell": 1}, "mean_difference": 4.78, "mean_absolute_difference_as_percent_of_the_mean_size": 5.7, "mean_absolute_difference_in_changes_between_members_as_percent_of_their_mean_size": 11.8}, "r²SCAN-D4 against ωB97M-V": {"on_each_member's_sign": {"agree": 4, "disagree": 0}, "on_each_pair's_order": {"agree": 5, "disagree": 0, "too_close_to_tell": 1}, "mean_difference": -1.9, "mean_absolute_difference_as_percent_of_the_mean_size": 4.3, "mean_absolute_difference_in_changes_between_members_as_percent_of_their_mean_size": 10.6}, "LC-ωPBE-D3(BJ) against ωB97M-V": {"on_each_member's_sign": {"agree": 4, "disagree": 0}, "on_each_pair's_order": {"agree": 5, "disagree": 0, "too_close_to_tell": 1}, "mean_difference": 23.0, "mean_absolute_difference_as_percent_of_the_mean_size": 27.3, "mean_absolute_difference_in_changes_between_members_as_percent_of_their_mean_size": 3.1}, "ωB97M-V in C-PCM against ωB97M-V": {"on_each_member's_sign": {"agree": 4, "disagree": 0}, "on_each_pair's_order": {"agree": 5, "disagree": 0, "too_close_to_tell": 1}, "mean_difference": -4.02, "mean_absolute_difference_as_percent_of_the_mean_size": 5.8, "mean_absolute_difference_in_changes_between_members_as_percent_of_their_mean_size": 11.3}, "CCSD(T) against ωB97M-V": {"on_each_member's_sign": {"agree": 3, "disagree": 0}, "on_each_pair's_order": {"agree": 2, "disagree": 0, "too_close_to_tell": 1}, "mean_difference": 12.7, "mean_absolute_difference_as_percent_of_the_mean_size": 19.3, "mean_absolute_difference_in_changes_between_members_as_percent_of_their_mean_size": 8.3}}}]}